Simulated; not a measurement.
{"series": "Diffusion of H along the Σ11 (332)[1-10] symmetric tilt boundary of metals", "what_changes": "the host", "about": "These values are gathered from the members' own records, and the series may have further members that aren't given here. A pair of members is compared in the methods that have both. The methods disagree on it if two put it in opposite orders, each by more than any stated margin, and it's otherwise too close to tell if one is within that margin. Signs are counted likewise. A percentage is null where the mean size is within the margin. Agreement between methods doesn't show that they're right.", "quantities": [{"quantity": "activation energy in the easiest direction, in eV", "methods_and_checks": ["r²SCAN forms and saddles in the DFT code, from a learned potential's search, with the other methods as single points on those structures, scaled to their own lattices. They're at 0 K, with one defect in a small periodic cell. Each activation energy counts from the lowest state in its own cell, so a boundary that binds the mover can have a higher one than the crystal and still carry more. H, B, C, N and O were made to travel only as interstitials. This sort missed its lab check, of activation energies in metals. Differences between guests in one metal were off by 0.41 eV, or 148% of their measured size. Differences between metals' self-diffusion were off by 0.50 eV, or 54% of their measured size. Most guests' measurements are of the triple product, which includes segregation, and were compared with the route's top over the guest in the perfect crystal. The median of three of our higher-energy boundaries stood for a polycrystal. Each was taken in its easiest direction, though a real polycrystal needs the harder ones too."], "members": [{"member": "Al (fcc)", "r²SCAN": 0.17, "PBEsol": 0.13, "RPBE": 0.16}, {"member": "Cu (fcc)", "r²SCAN": 0.08, "PBEsol": 0.11, "RPBE": 0.07}, {"member": "Mo (bcc)", "r²SCAN": 0.28, "PBEsol": 0.31, "RPBE": 0.24}, {"member": "W (bcc)", "r²SCAN": 0.32, "PBEsol": 0.3, "RPBE": 0.29}], "agreement": {"margin": 0.05, "all methods": {"on_each_member's_sign": {"agree": 4, "disagree": 0}, "on_each_pair's_order": {"agree": 4, "disagree": 0, "too_close_to_tell": 2}}, "PBEsol against r²SCAN": {"on_each_member's_sign": {"agree": 4, "disagree": 0}, "on_each_pair's_order": {"agree": 4, "disagree": 0, "too_close_to_tell": 2}, "mean_difference": 0.0, "mean_absolute_difference_as_percent_of_the_mean_size": 14.1, "mean_absolute_difference_in_changes_between_members_as_percent_of_their_mean_size": 31.3}, "RPBE against r²SCAN": {"on_each_member's_sign": {"agree": 4, "disagree": 0}, "on_each_pair's_order": {"agree": 5, "disagree": 0, "too_close_to_tell": 1}, "mean_difference": -0.0225, "mean_absolute_difference_as_percent_of_the_mean_size": 10.6, "mean_absolute_difference_in_changes_between_members_as_percent_of_their_mean_size": 13.3}}}, {"quantity": "segregation energy of the lowest state, in eV (negative where it's bound)", "methods_and_checks": ["r²SCAN forms and saddles in the DFT code, from a learned potential's search, with the other methods as single points on those structures, scaled to their own lattices. They're at 0 K, with one defect in a small periodic cell. Each activation energy counts from the lowest state in its own cell, so a boundary that binds the mover can have a higher one than the crystal and still carry more. H, B, C, N and O were made to travel only as interstitials. This sort missed its lab check, of activation energies in metals. Differences between guests in one metal were off by 0.41 eV, or 148% of their measured size. Differences between metals' self-diffusion were off by 0.50 eV, or 54% of their measured size. Most guests' measurements are of the triple product, which includes segregation, and were compared with the route's top over the guest in the perfect crystal. The median of three of our higher-energy boundaries stood for a polycrystal. Each was taken in its easiest direction, though a real polycrystal needs the harder ones too."], "members": [{"member": "Al (fcc)", "r²SCAN": -0.39, "PBEsol": -0.34, "RPBE": -0.33}, {"member": "Cu (fcc)", "r²SCAN": -0.18, "PBEsol": -0.17, "RPBE": -0.13}, {"member": "Mo (bcc)", "r²SCAN": -0.82, "PBEsol": -0.85, "RPBE": -0.77}, {"member": "W (bcc)", "r²SCAN": -0.99, "PBEsol": -1.02, "RPBE": -0.94}], "agreement": {"margin": 0.05, "all methods": {"on_each_member's_sign": {"agree": 4, "disagree": 0}, "on_each_pair's_order": {"agree": 6, "disagree": 0}}, "PBEsol against r²SCAN": {"on_each_member's_sign": {"agree": 4, "disagree": 0}, "on_each_pair's_order": {"agree": 6, "disagree": 0}, "mean_difference": 0.0, "mean_absolute_difference_as_percent_of_the_mean_size": 5.0, "mean_absolute_difference_in_changes_between_members_as_percent_of_their_mean_size": 9.8}, "RPBE against r²SCAN": {"on_each_member's_sign": {"agree": 4, "disagree": 0}, "on_each_pair's_order": {"agree": 6, "disagree": 0}, "mean_difference": 0.0525, "mean_absolute_difference_as_percent_of_the_mean_size": 8.8, "mean_absolute_difference_in_changes_between_members_as_percent_of_their_mean_size": 1.0}}}, {"quantity": "activation energy in the easiest direction less the perfect crystal's, in eV", "methods_and_checks": ["r²SCAN forms and saddles in the DFT code, from a learned potential's search, with the other methods as single points on those structures, scaled to their own lattices. They're at 0 K, with one defect in a small periodic cell. Each activation energy counts from the lowest state in its own cell, so a boundary that binds the mover can have a higher one than the crystal and still carry more. H, B, C, N and O were made to travel only as interstitials. This sort missed its lab check, of activation energies in metals. Differences between guests in one metal were off by 0.41 eV, or 148% of their measured size. Differences between metals' self-diffusion were off by 0.50 eV, or 54% of their measured size. Most guests' measurements are of the triple product, which includes segregation, and were compared with the route's top over the guest in the perfect crystal. The median of three of our higher-energy boundaries stood for a polycrystal. Each was taken in its easiest direction, though a real polycrystal needs the harder ones too."], "members": [{"member": "Al (fcc)", "r²SCAN": -0.04, "PBEsol": -0.04, "RPBE": -0.01}, {"member": "Cu (fcc)", "r²SCAN": -0.28, "PBEsol": -0.29, "RPBE": -0.24}, {"member": "Mo (bcc)", "r²SCAN": 0.1, "PBEsol": 0.14, "RPBE": 0.09}, {"member": "W (bcc)", "r²SCAN": 0.11, "PBEsol": 0.09, "RPBE": 0.09}], "agreement": {"margin": 0.05, "all methods": {"on_each_member's_sign": {"agree": 3, "disagree": 0, "too_close_to_tell": 1}, "on_each_pair's_order": {"agree": 5, "disagree": 0, "too_close_to_tell": 1}}, "PBEsol against r²SCAN": {"on_each_member's_sign": {"agree": 3, "disagree": 0, "too_close_to_tell": 1}, "on_each_pair's_order": {"agree": 5, "disagree": 0, "too_close_to_tell": 1}, "mean_difference": 0.0025, "mean_absolute_difference_as_percent_of_the_mean_size": 13.2, "mean_absolute_difference_in_changes_between_members_as_percent_of_their_mean_size": 14.5}, "RPBE against r²SCAN": {"on_each_member's_sign": {"agree": 3, "disagree": 0, "too_close_to_tell": 1}, "on_each_pair's_order": {"agree": 5, "disagree": 0, "too_close_to_tell": 1}, "mean_difference": 0.01, "mean_absolute_difference_as_percent_of_the_mean_size": 18.9, "mean_absolute_difference_in_changes_between_members_as_percent_of_their_mean_size": 16.8}}}, {"quantity": "activation energy of that mover's dilute flux in the easiest direction less the perfect crystal's, in eV (with the segregation energy counted)", "methods_and_checks": ["r²SCAN forms and saddles in the DFT code, from a learned potential's search, with the other methods as single points on those structures, scaled to their own lattices. They're at 0 K, with one defect in a small periodic cell. Each activation energy counts from the lowest state in its own cell, so a boundary that binds the mover can have a higher one than the crystal and still carry more. H, B, C, N and O were made to travel only as interstitials. This sort missed its lab check, of activation energies in metals. Differences between guests in one metal were off by 0.41 eV, or 148% of their measured size. Differences between metals' self-diffusion were off by 0.50 eV, or 54% of their measured size. Most guests' measurements are of the triple product, which includes segregation, and were compared with the route's top over the guest in the perfect crystal. The median of three of our higher-energy boundaries stood for a polycrystal. Each was taken in its easiest direction, though a real polycrystal needs the harder ones too."], "members": [{"member": "Al (fcc)", "r²SCAN": -0.43, "PBEsol": -0.38, "RPBE": -0.34}, {"member": "Cu (fcc)", "r²SCAN": -0.46, "PBEsol": -0.46, "RPBE": -0.37}, {"member": "Mo (bcc)", "r²SCAN": -0.72, "PBEsol": -0.71, "RPBE": -0.68}, {"member": "W (bcc)", "r²SCAN": -0.89, "PBEsol": -0.93, "RPBE": -0.86}], "agreement": {"margin": 0.05, "all methods": {"on_each_member's_sign": {"agree": 4, "disagree": 0}, "on_each_pair's_order": {"agree": 5, "disagree": 0, "too_close_to_tell": 1}}, "PBEsol against r²SCAN": {"on_each_member's_sign": {"agree": 4, "disagree": 0}, "on_each_pair's_order": {"agree": 5, "disagree": 0, "too_close_to_tell": 1}, "mean_difference": 0.005, "mean_absolute_difference_as_percent_of_the_mean_size": 4.0, "mean_absolute_difference_in_changes_between_members_as_percent_of_their_mean_size": 17.1}, "RPBE against r²SCAN": {"on_each_member's_sign": {"agree": 4, "disagree": 0}, "on_each_pair's_order": {"agree": 5, "disagree": 0, "too_close_to_tell": 1}, "mean_difference": 0.0625, "mean_absolute_difference_as_percent_of_the_mean_size": 10.0, "mean_absolute_difference_in_changes_between_members_as_percent_of_their_mean_size": 14.0}}}]}